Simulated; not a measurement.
{"formula": "FrP", "space_group": "P2_12_12_1", "property": "Bader charges", "method": {"name": "r²SCAN+rVV10, with Bader's analysis of the density", "program": "our DFT code", "known_error": "In our tests on over 100 crystals, our DFT code's and VASP's mean charges of an element differed by 0.01 e in the median, and by about 0.3 e at most, in perchlorates, where our DFT code's match a calculation with all the electrons."}, "notes": ["A Bader charge is not an oxidation state: in a salt it's usually smaller, and in an alloy it also counts how the atoms share the space.", "Our own script averages the atoms' charges, and gives any maximum of the density on a bond between two like atoms of a non-metal or metalloid to those atoms.", "The values leave out spin–orbit coupling.", "The remaining notes are on the crystal's structure and ground state.", "Nearly all the compounds of Fr from which the hull is built are copies of like elements' compounds, so a missing competing phase is likelier than usual."], "caution": "The crystal's structure or ground state is in some doubt; see the notes after the results.", "values": {"mean_charges_e": {"Fr": 0.71, "P": -0.71}, "mean_basin_volumes_Å3": {"Fr": 42.1, "P": 30.4}}, "structure": {"cell": {"a": 6.248, "b": 7.168, "c": 12.963}, "sites": [["Fr", "4a", 0.1159, 0.1301, 0.413], ["Fr", "4a", 0.1523, 0.3617, 0.7848], ["P", "4a", 0.112, 0.602, 0.5269], ["P", "4a", 0.1491, 0.189, 0.0857]], "relaxed_in": "r²SCAN+rVV10", "starting_structure": "a guess, made by putting other elements into another crystal's structure, with its cell estimated from like compounds, by learned potentials and a fit to DFT's volumes"}, "ground_state": {"method": "r²SCAN+rVV10", "program": "our DFT code", "energy_above_hull_meV_per_atom": 18, "magnetic_order": "none"}, "notes_on_the_results": {"notes": ["The remaining notes are on the crystal's structure and ground state.", "At its size, the gap in r²SCAN+rVV10 is typically 20 to 40% too narrow, by our tests, and can be under half the real one."]}, "run_times": {"this_property": ["Our DFT code, r²SCAN+rVV10 single point with Bader charges (16 atoms, 64 k-points): 32 s on 16 vCPUs (Intel Xeon)."]}}